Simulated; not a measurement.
{"series": "Adsorption of H2S on monoclinic ZrO₂(-111), beyond DFT", "what_changes": "how the surface is ended", "about": "These values are gathered from the members' own records, and the series may have further members that aren't given here. A pair of members is compared in the methods that have both. The methods disagree on it if two put it in opposite orders, each by more than any stated margin, and it's otherwise too close to tell if one is within that margin. Signs are counted likewise. A percentage is null where the mean size is within the margin. Agreement between methods doesn't show that they're right.", "quantities": [{"quantity": "adsorption energy, in eV", "methods_and_checks": ["Plane-wave PAW DFT, with one adsorbate in a periodic slab's cell. A learned potential proposed the poses, r²SCAN+rVV10 relaxed the best, and the other functionals took its lowest structure, which they relaxed again on metals and left as it was elsewhere, so another form may be lower in them. Each value is for the lowest structure found in which the adsorbate stays whole, counted from the clean slab and the free adsorbate, and is negative for binding. A member that reacted in every start, or in effect in its lowest structure, is missing. Reactions weren't searched for and no barrier was calculated, so a member with no remark on a lower product may be only metastable too. Members can also differ in their cell, as each one's coverage shows, and unlike surfaces in their slab's thickness and in how fully they're ended. The methods beyond DFT are single points on r²SCAN+rVV10's structures. The RPA takes the whole slab and PBEsol's orbitals, and rSE adds renormalised single excitations. A CCSD(T)-corrected value is RPA+rSE's on the slab, or failing that r²SCAN+rVV10's, plus CCSD(T)'s difference from it on a capped cluster."], "members": [{"member": "bare monoclinic ZrO₂(-111)", "note": "0.8 per nm²; S bonded to the surface's Zr at 2.85 Å, hydrogen-bonded; the search also met a lower product of a reaction, at -1.52 eV in r²SCAN+rVV10; in r²SCAN+rVV10 its class is unchecked against measurements; in RPA+rSE its class is unchecked against measurements", "RPA+rSE": -0.83, "RPA": -0.68, "r²SCAN+rVV10": -0.84, "rev-vdW-DF2": -0.75, "RPBE-D3": -0.67, "HSE06-D3": -0.89, "ωB97M-V": -0.79}, {"member": "fluorinated monoclinic ZrO₂(-111), with 18.0 F per nm²", "note": "0.8 per nm²; S bonded to the surface's Zr at 2.97 Å, with 1 Zr–F bond of the slab opened; counted from a metastable form of the clean slab; in r²SCAN+rVV10 its class is unchecked against measurements; in RPA+rSE its class is unchecked against measurements", "RPA+rSE": -0.63, "RPA": -0.57, "r²SCAN+rVV10": -0.64, "rev-vdW-DF2": -0.54, "RPBE-D3": -0.41, "HSE06-D3": -0.74, "ωB97M-V": -0.63}, {"member": "hydroxylated monoclinic ZrO₂(-111), with 4.5 bridging OH per nm²", "note": "0.8 per nm²; S bonded to the surface's Zr at 2.92 Å, hydrogen-bonded; the search also met a lower product of a reaction, at -1.19 eV in r²SCAN+rVV10; in r²SCAN+rVV10 its class is unchecked against measurements; in RPA+rSE its class is unchecked against measurements", "RPA+rSE": -0.72, "RPA": -0.59, "r²SCAN+rVV10": -0.72, "rev-vdW-DF2": -0.63, "RPBE-D3": -0.61, "HSE06-D3": -0.79, "ωB97M-V": -0.71}], "agreement": {"margin": 0.05, "all methods": {"on_each_member's_sign": {"agree": 3, "disagree": 0}, "on_each_pair's_order": {"agree": 2, "disagree": 0, "too_close_to_tell": 1}}, "RPA against RPA+rSE": {"on_each_member's_sign": {"agree": 3, "disagree": 0}, "on_each_pair's_order": {"agree": 2, "disagree": 0, "too_close_to_tell": 1}, "mean_difference": 0.113, "mean_absolute_difference_as_percent_of_the_mean_size": 15.6, "mean_absolute_difference_in_changes_between_members_as_percent_of_their_mean_size": 45.0}, "r²SCAN+rVV10 against RPA+rSE": {"on_each_member's_sign": {"agree": 3, "disagree": 0}, "on_each_pair's_order": {"agree": 3, "disagree": 0}, "mean_difference": -0.00667, "mean_absolute_difference_as_percent_of_the_mean_size": 0.9, "mean_absolute_difference_in_changes_between_members_as_percent_of_their_mean_size": 5.0}, "rev-vdW-DF2 against RPA+rSE": {"on_each_member's_sign": {"agree": 3, "disagree": 0}, "on_each_pair's_order": {"agree": 3, "disagree": 0}, "mean_difference": 0.0867, "mean_absolute_difference_as_percent_of_the_mean_size": 11.9, "mean_absolute_difference_in_changes_between_members_as_percent_of_their_mean_size": 5.0}, "RPBE-D3 against RPA+rSE": {"on_each_member's_sign": {"agree": 3, "disagree": 0}, "on_each_pair's_order": {"agree": 3, "disagree": 0}, "mean_difference": 0.163, "mean_absolute_difference_as_percent_of_the_mean_size": 22.5, "mean_absolute_difference_in_changes_between_members_as_percent_of_their_mean_size": 55.0}, "HSE06-D3 against RPA+rSE": {"on_each_member's_sign": {"agree": 3, "disagree": 0}, "on_each_pair's_order": {"agree": 2, "disagree": 0, "too_close_to_tell": 1}, "mean_difference": -0.08, "mean_absolute_difference_as_percent_of_the_mean_size": 11.0, "mean_absolute_difference_in_changes_between_members_as_percent_of_their_mean_size": 25.0}, "ωB97M-V against RPA+rSE": {"on_each_member's_sign": {"agree": 3, "disagree": 0}, "on_each_pair's_order": {"agree": 3, "disagree": 0}, "mean_difference": 0.0167, "mean_absolute_difference_as_percent_of_the_mean_size": 2.3, "mean_absolute_difference_in_changes_between_members_as_percent_of_their_mean_size": 20.0}}}]}